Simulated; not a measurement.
{"material": "P-3m1 MgO₂H₂(0001) on P-3m1 TiS₂(0001)", "family": "junctions of semiconductors and insulators", "design": {"substrate": "TiS2", "film": "MgO2H2", "fit": 1}, "method": "One abrupt interface between two stoichiometric slabs in vacuum, at 0 K, with the film strained to the substrate. Indices are on the axes of each space group's standard setting. Each crystal was relaxed beforehand in r²SCAN+rVV10 in VASP. The learned potential PET-MAD ranked its faces and endings, and with D3 chose the arrangement, and but for magnetic metals and some other magnets set the film's thinning and inner displacements and each slab's far face, which DFT holds as they are. r²SCAN+rVV10 in our DFT code (PAW, 480 eV, dipole correction) relaxed up to 6 Å on each side of the interface, and the same atoms of each slab alone, for up to three pairs of endings. The values are those of the pair with the highest work of separation less the cost of its two cuts, which is the potential's less what the bare slabs gain in DFT. Band edges are those of the unstrained bulk crystals in HSE06, plus any spin–orbit shift from r²SCAN in VASP, lined up by the atoms' potentials in each slab's middle, and followed to the interface along any field there.", "check_against_measurements": {"summary": "The valence offsets were compared with published measurements on 103 pairs, whatever face was measured, and the conduction offsets on 40, many of them derived from measured gaps. They were 0.91 and 0.93 eV off (root mean square). Half of the valence offsets were within 0.38 eV, but 19 missed by over 1 eV, and the worst by 3.9 eV. Sorted afterwards, those with a face that is said to be made neutral by a partly filled plane, or with a warning of a field, did no better than predicting no change, and those with a gap of over 6 eV were about 1.2 eV off. The work and the dipole are unchecked. About a fifth of the library was added after this comparison: most of its magnets, ordered alloys and semimetals, every crystal of over 24 atoms, and those with Pr, Nd or a noble gas.", "properties": {"valence offset": {"bar": "missed, with a mean error in a change of 0.92 eV, against a bar of 0.35 and 1.76 for predicting no change", "least_change_taken_as_resolved": "0.95 eV"}, "conduction offset": {"bar": "missed, with a mean error in a change of 0.70 eV, against a bar of 0.35 and 1.42 for predicting no change", "least_change_taken_as_resolved": "0.95 eV"}}}, "warnings": ["Nothing tests how far the two crystals would react in time, or whether this interface could be grown. Other faces, endings or oxygen contents can give very different values."], "caution": "Some of these results are doubtful; see the notes after them.", "substrate": {"formula": "TiS2", "space_group": "P-3m1", "lattice_lengths_A": [3.412, 3.412, 5.724], "face": "(0001)", "cells_in_the_ending": 1, "outer_planes_before_relaxing": "S, Ti at 1.4 Å, S at 2.8 Å", "on_the_relaxed_bare_face": "each element's outermost atom lies at a depth of 0.0 Å for S and 1.4 Å for Ti", "hse06_gap_eV": 0.61, "r2scan_rvv10_gap_without_spin_orbit_coupling_eV": 0.12, "spin_orbit_coupling_included": false, "bare_ionisation_energy_eV": 6.28, "bare_electron_affinity_eV": 5.67}, "film": {"formula": "MgO2H2", "space_group": "P-3m1", "lattice_lengths_A": [3.12, 3.12, 4.574], "face": "(0001)", "cells_in_the_ending": 1, "outer_planes_before_relaxing": "H, O at 1.0 Å, Mg at 2.0 Å", "on_the_relaxed_bare_face": "each element's outermost atom lies at a depth of 0.0 Å for H, 0.9 Å for O and 1.9 Å for Mg", "note": "The lattice lengths are the unstrained crystal's, and the bare levels the strained film's.", "hse06_gap_eV": 6.54, "r2scan_rvv10_gap_without_spin_orbit_coupling_eV": 5.34, "spin_orbit_coupling_included": false, "bare_ionisation_energy_eV": 5.38, "bare_electron_affinity_eV": -1.17}, "fit": "9 cells of MgO₂H₂(0001) on 7 of TiS₂(0001), with [2-1-10] along [5-4-10], in 70.6 Å² and 264 atoms; the film is strained by −3.5% and −3.5% in the plane and +1.4% along its normal", "values": {"valence_offset_eV": -0.77, "conduction_offset_eV": 5.16, "work_of_separation_J_per_m2": 0.31, "shortest_distance_across_A": 2.34, "interface_dipole_eV": -1.68, "alignment": "straddling (type I), with the lower conduction edge in TiS₂ and the higher valence edge in TiS₂"}, "standard_errors": {}, "definitions": {"valence_offset_eV": "The film's valence edge less the substrate's.", "conduction_offset_eV": "The film's conduction edge less the substrate's.", "work_of_separation_J_per_m2": "The energy to part the interface into two relaxed slabs, with the film still strained.", "shortest_distance_across_A": "The shortest distance between an atom of the substrate and one of the film.", "interface_dipole_eV": "How far joining raises the film's levels against the substrate's, from where a common vacuum level puts them."}, "search": ["the learned potential PET-MAD, with D3's dispersion, relaxed 32 placings, and has a work of separation of 0.62 J/m² for this one", "TiS₂ ends, before relaxing and in one cell of its face, in S, Ti at 1.4 Å, S at 2.8 Å", "MgO₂H₂ ends, before relaxing and in one cell of its face, in H, O at 1.0 Å, Mg at 2.0 Å"], "other_endings": [], "bonding": "shortest distance across 2.34 Å (H–S, the film's atom first); contacts within 1.17 times their covalent radii and 0.7 Å of both atoms' shortest: none", "structure": {"cell_A": [[-1.706, 8.865, 0.0], [-6.824, -5.91, 0.0], [0.0, 0.0, 53.76]], "symbols": "S Ti S S Ti S S Ti S S Ti S S Ti S S Ti S S Ti S S Ti S S Ti S S Ti S S Ti S S Ti S S Ti S S Ti S S Ti S S Ti S S Ti S S Ti S S Ti S S Ti S S Ti S S Ti S S Ti S S Ti S S Ti S S Ti S S Ti S S Ti S H O Mg O H H O Mg O H H O Mg O H H O Mg O H H O Mg O H H O Mg O H H O Mg O H H O Mg O H H O Mg O H H O Mg O H H O Mg O H H O Mg O H H O Mg O H H O Mg O H H O Mg O H H O Mg O H H O Mg O H H O Mg O H H O Mg O H H O Mg O H H O Mg O H H O Mg O H H O Mg O H H O Mg O H H O Mg O H H O Mg O H H O Mg O H H O Mg O H H O Mg O H H O Mg O H H O Mg O H H O Mg O H H O Mg O H H O Mg O H H O Mg O H H O Mg O H", "substrate_atoms": 84, "positions_from_the_learned_potential_A": [[-3.41, -1.98, 6.77], [-5.12, -2.97, 8.18], [-5.12, -0.99, 9.59], [-3.41, -1.97, 12.5], [-5.12, -2.96, 13.9], [-5.12, -0.98, 15.31], [-3.41, -1.97, 18.22], [-5.12, -2.96, 19.63], [-5.12, -0.98, 21.03], [-3.41, -1.97, 23.92], [-5.11, -2.95, 25.32], [-5.11, -0.98, 26.75], [-5.12, 0.98, 6.77], [-6.83, -0.01, 8.18], [-6.83, 1.97, 9.59], [-5.12, 0.98, 12.5], [-6.82, -0.0, 13.9], [-6.82, 1.97, 15.31], [-5.12, 0.98, 18.22], [-6.82, -0.0, 19.63], [-6.82, 1.97, 21.03], [-5.12, 0.99, 23.92], [-6.82, 0.01, 25.33], [-6.82, 1.97, 26.75], [-1.71, 0.98, 6.77], [-3.42, -0.01, 8.18], [-3.41, 1.97, 9.59], [-1.71, 0.98, 12.5], [-3.41, -0.0, 13.9], [-3.41, 1.97, 15.31], [-1.71, 0.98, 18.22], [-3.41, -0.0, 19.63], [-3.41, 1.97, 21.03], [-1.7, 0.99, 23.92], [-3.4, 0.0, 25.31], [-3.41, 1.97, 26.72], [-3.41, 3.93, 6.77], [-5.12, 2.94, 8.18], [-5.12, 4.92, 9.59], [-3.41, 3.94, 12.5], [-5.12, 2.96, 13.9], [-5.12, 4.93, 15.31], [-3.41, 3.94, 18.22], [-5.12, 2.96, 19.63], [-5.12, 4.93, 21.03], [-3.41, 3.95, 23.92], [-5.12, 2.96, 25.32], [-5.12, 4.93, 26.75], [-6.83, 3.93, 6.77], [-1.71, 8.85, 8.18], [-6.83, -3.94, 9.59], [-6.82, 3.94, 12.5], [0.0, 0.0, 13.9], [-6.82, -3.94, 15.31], [-6.82, 3.94, 18.22], [0.0, 0.0, 19.63], [-6.82, -3.94, 21.03], [-6.82, 3.95, 23.92], [-8.52, 2.96, 25.32], [-6.82, -3.93, 26.74], [-6.83, -1.98, 6.77], [-1.71, 2.94, 8.18], [-1.71, 4.92, 9.59], [-6.82, -1.97, 12.5], [-1.71, 2.96, 13.9], [-1.71, 4.93, 15.31], [-6.82, -1.97, 18.22], [-1.71, 2.96, 19.63], [-1.71, 4.93, 21.03], [-6.82, -1.96, 23.92], [-1.7, 2.96, 25.32], [-1.71, 4.93, 26.75], [-1.71, 6.89, 6.77], [-3.42, 5.9, 8.18], [-1.71, -0.99, 9.59], [-1.71, 6.9, 12.5], [-3.41, 5.91, 13.9], [-1.71, -0.98, 15.31], [-1.71, 6.9, 18.22], [-3.41, 5.91, 19.63], [-1.71, -0.98, 21.03], [-1.7, 6.9, 23.93], [-3.41, 5.91, 25.33], [-1.7, -0.98, 26.74], [-5.45, 4.78, 46.99], [-5.47, 4.78, 46.04], [-5.47, -4.42, 44.98], [-4.9, -2.77, 43.91], [-4.9, -2.77, 42.95], [-5.47, 4.78, 42.33], [-5.47, 4.78, 41.36], [-5.47, -4.41, 40.3], [-4.9, -2.77, 39.23], [-4.9, -2.77, 38.27], [-5.47, 4.78, 37.69], [-5.47, 4.78, 36.73], [-5.47, -4.41, 35.66], [-4.9, -2.77, 34.6], [-5.08, -2.8, 33.65], [-5.39, 5.0, 33.0], [-5.47, 4.8, 32.07], [-5.47, -4.41, 30.99], [-4.93, -2.77, 29.94], [-4.99, -2.77, 28.99], [-4.32, -1.13, 46.99], [-4.33, -1.13, 46.04], [-6.04, -1.46, 44.98], [-5.47, 0.18, 43.91], [-5.47, 0.18, 42.95], [-4.33, -1.13, 42.33], [-4.33, -1.13, 41.36], [-6.04, -1.46, 40.3], [-5.47, 0.18, 39.23], [-5.47, 0.18, 38.27], [-4.33, -1.13, 37.69], [-4.33, -1.13, 36.73], [-6.04, -1.46, 35.66], [-5.47, 0.18, 34.6], [-5.34, 0.04, 33.65], [-4.18, -1.3, 33.01], [-4.32, -1.13, 32.08], [-6.04, -1.45, 30.99], [-5.45, 0.18, 29.95], [-5.38, 0.1, 29.0], [-4.88, 1.82, 46.99], [-4.9, 1.82, 46.04], [-6.61, 1.5, 44.98], [-6.04, 3.14, 43.91], [-6.04, 3.14, 42.95], [-4.9, 1.83, 42.33], [-4.9, 1.83, 41.36], [-6.61, 1.5, 40.3], [-6.04, 3.14, 39.23], [-6.04, 3.14, 38.27], [-4.9, 1.83, 37.69], [-4.9, 1.83, 36.73], [-6.61, 1.5, 35.66], [-6.04, 3.14, 34.6], [-5.97, 3.32, 33.65], [-5.14, 1.78, 33.01], [-4.92, 1.83, 32.08], [-6.61, 1.51, 30.88], [-6.03, 3.18, 29.95], [-6.0, 3.24, 28.99], [-3.18, 6.75, 46.99], [-3.19, 6.75, 46.04], [-3.19, -2.44, 44.98], [-2.62, -0.8, 43.91], [-2.63, -0.8, 42.95], [-3.19, 6.75, 42.33], [-3.2, 6.75, 41.36], [-3.2, -2.44, 40.3], [-2.63, -0.8, 39.23], [-2.63, -0.8, 38.27], [-3.19, 6.75, 37.69], [-3.2, 6.75, 36.73], [-3.2, -2.44, 35.66], [-2.63, -0.8, 34.6], [-2.56, -0.61, 33.65], [-3.41, 6.71, 33.0], [-3.21, 6.75, 32.07], [-3.2, -2.44, 30.88], [-2.63, -0.76, 29.96], [-2.58, -0.69, 29.01], [-2.04, 0.84, 46.99], [-2.06, 0.84, 46.04], [-3.76, 0.51, 44.98], [-3.19, 2.15, 43.91], [-3.19, 2.15, 42.95], [-2.06, 0.84, 42.33], [-2.06, 0.84, 41.36], [-3.76, 0.51, 40.3], [-3.2, 2.15, 39.23], [-3.19, 2.15, 38.27], [-2.06, 0.84, 37.69], [-2.06, 0.84, 36.73], [-3.76, 0.51, 35.66], [-3.2, 2.15, 34.6], [-3.38, 2.12, 33.65], [-1.98, 1.06, 33.02], [-2.05, 0.85, 32.09], [-3.77, 0.52, 31.01], [-3.22, 2.16, 29.98], [-3.29, 2.14, 29.03], [-2.61, 3.79, 46.99], [-2.62, 3.79, 46.04], [-4.33, 3.47, 44.98], [-3.76, 5.11, 43.91], [-3.76, 5.11, 42.95], [-2.63, 3.8, 42.33], [-2.63, 3.8, 41.36], [-4.33, 3.47, 40.3], [-3.77, 5.11, 39.23], [-3.76, 5.11, 38.27], [-2.63, 3.8, 37.69], [-2.63, 3.8, 36.73], [-4.33, 3.47, 35.66], [-3.77, 5.11, 34.6], [-3.63, 4.97, 33.65], [-2.48, 3.63, 33.02], [-2.62, 3.8, 32.09], [-4.33, 3.48, 31.0], [-3.74, 5.09, 29.95], [-3.71, 5.04, 29.0], [-7.73, 2.81, 46.99], [-7.74, 2.81, 46.04], [-0.92, -0.47, 44.98], [-0.35, 1.17, 43.91], [-0.35, 1.17, 42.95], [-7.74, 2.81, 42.33], [-7.74, 2.81, 41.36], [-0.92, -0.47, 40.3], [-0.35, 1.17, 39.23], [-0.35, 1.17, 38.27], [-7.74, 2.81, 37.69], [-7.74, 2.81, 36.73], [-0.92, -0.47, 35.66], [-0.35, 1.17, 34.6], [-0.23, 1.02, 33.65], [-7.59, 2.64, 33.0], [-7.74, 2.81, 32.07], [-0.92, -0.47, 30.99], [-0.34, 1.15, 29.96], [-0.3, 1.13, 29.01], [-6.59, -3.1, 46.99], [-6.61, -3.1, 46.04], [-1.49, 2.48, 44.98], [-0.92, 4.12, 43.91], [-0.92, 4.12, 42.95], [-6.61, -3.1, 42.33], [-6.61, -3.1, 41.36], [-1.49, 2.48, 40.3], [-0.92, 4.13, 39.23], [-0.92, 4.12, 38.27], [-6.61, -3.1, 37.69], [-6.61, -3.1, 36.73], [-1.49, 2.48, 35.66], [-0.92, 4.13, 34.6], [-0.86, 4.3, 33.65], [-6.81, -3.14, 33.01], [-6.62, -3.09, 32.08], [-1.49, 2.49, 30.9], [-0.91, 4.15, 29.95], [-0.91, 4.23, 29.0], [-7.16, -0.15, 46.99], [-7.17, -0.15, 46.04], [-2.06, 5.44, 44.98], [-1.49, 7.08, 43.91], [-1.49, 7.08, 42.95], [-7.17, -0.14, 42.33], [-7.18, -0.14, 41.36], [-2.06, 5.44, 40.3], [-1.49, 7.08, 39.23], [-1.49, 7.08, 38.27], [-7.17, -0.14, 37.69], [-7.18, -0.14, 36.73], [-2.06, 5.44, 35.66], [-1.49, 7.08, 34.6], [-1.67, 7.04, 33.65], [-7.1, 0.07, 33.0], [-7.17, -0.12, 32.07], [-2.05, 5.44, 30.99], [-1.52, 7.08, 29.94], [-1.59, 7.07, 28.99]], "relaxed_positions_A": [[-3.41, -1.98, 6.77], [-5.12, -2.97, 8.18], [-5.12, -0.99, 9.59], [-3.41, -1.97, 12.5], [-5.12, -2.96, 13.9], [-5.12, -0.98, 15.31], [-3.41, -1.97, 18.22], [-5.12, -2.96, 19.63], [-5.12, -0.98, 21.03], [-3.41, -1.97, 23.91], [-5.11, -2.95, 25.31], [-5.11, -0.99, 26.73], [-5.12, 0.98, 6.77], [-6.83, -0.01, 8.18], [-6.83, 1.97, 9.59], [-5.12, 0.98, 12.5], [-6.82, 0.0, 13.9], [-6.82, 1.97, 15.31], [-5.12, 0.98, 18.22], [-6.82, 0.0, 19.63], [-6.82, 1.97, 21.03], [-5.12, 0.99, 23.92], [-6.82, 0.01, 25.32], [-6.82, 1.97, 26.74], [-1.71, 0.98, 6.77], [-3.42, -0.01, 8.18], [-3.41, 1.97, 9.59], [-1.71, 0.98, 12.5], [-3.41, 0.0, 13.9], [-3.41, 1.97, 15.31], [-1.71, 0.98, 18.22], [-3.41, 0.0, 19.63], [-3.41, 1.97, 21.03], [-1.7, 0.99, 23.91], [-3.41, -0.0, 25.3], [-3.41, 1.97, 26.71], [-3.41, 3.93, 6.77], [-5.12, 2.94, 8.18], [-5.12, 4.92, 9.59], [-3.41, 3.94, 12.5], [-5.12, 2.96, 13.9], [-5.12, 4.93, 15.31], [-3.41, 3.94, 18.22], [-5.12, 2.96, 19.63], [-5.12, 4.93, 21.03], [-3.41, 3.95, 23.91], [-5.12, 2.96, 25.31], [-5.12, 4.92, 26.73], [-6.83, 3.93, 6.77], [-1.71, 8.85, 8.18], [-6.83, -3.94, 9.59], [-6.82, 3.94, 12.5], [0.0, 0.0, 13.9], [-6.82, -3.94, 15.31], [-6.82, 3.94, 18.22], [0.0, 0.0, 19.63], [-6.82, -3.94, 21.03], [-6.82, 3.95, 23.91], [-8.52, 2.96, 25.31], [-6.82, -3.93, 26.72], [-6.83, -1.98, 6.77], [-1.71, 2.94, 8.18], [-1.71, 4.92, 9.59], [-6.82, -1.97, 12.5], [-1.71, 2.96, 13.9], [-1.71, 4.93, 15.31], [-6.82, -1.97, 18.22], [-1.71, 2.96, 19.63], [-1.71, 4.93, 21.03], [-6.82, -1.96, 23.92], [-1.7, 2.96, 25.3], [-1.71, 4.92, 26.73], [-1.71, 6.89, 6.77], [-3.42, 5.9, 8.18], [-1.71, -0.99, 9.59], [-1.71, 6.9, 12.5], [-3.41, 5.91, 13.9], [-1.71, -0.98, 15.31], [-1.71, 6.9, 18.22], [-3.41, 5.91, 19.63], [-1.71, -0.98, 21.03], [-1.7, 6.9, 23.92], [-3.41, 5.91, 25.31], [-1.7, -0.98, 26.72], [-5.45, 4.78, 47.01], [-5.47, 4.78, 46.06], [-5.47, -4.41, 45.01], [-4.9, -2.77, 43.94], [-4.9, -2.77, 42.98], [-5.47, 4.78, 42.35], [-5.47, 4.78, 41.39], [-5.47, -4.41, 40.32], [-4.9, -2.77, 39.26], [-4.9, -2.77, 38.29], [-5.47, 4.78, 37.71], [-5.47, 4.78, 36.75], [-5.47, -4.41, 35.68], [-4.9, -2.77, 34.62], [-5.1, -2.81, 33.68], [-5.39, 5.02, 33.03], [-5.46, 4.81, 32.09], [-5.47, -4.41, 31.04], [-4.93, -2.77, 29.96], [-5.01, -2.78, 29.0], [-4.31, -1.13, 47.01], [-4.33, -1.13, 46.06], [-6.04, -1.46, 45.01], [-5.47, 0.18, 43.94], [-5.47, 0.19, 42.98], [-4.33, -1.13, 42.35], [-4.33, -1.13, 41.39], [-6.04, -1.45, 40.32], [-5.47, 0.19, 39.26], [-5.47, 0.19, 38.29], [-4.33, -1.13, 37.71], [-4.33, -1.13, 36.75], [-6.04, -1.45, 35.68], [-5.47, 0.19, 34.62], [-5.33, 0.03, 33.68], [-4.18, -1.31, 33.03], [-4.32, -1.14, 32.1], [-6.04, -1.45, 31.04], [-5.45, 0.17, 29.97], [-5.38, 0.1, 29.02], [-4.88, 1.82, 47.01], [-4.9, 1.82, 46.06], [-6.6, 1.5, 45.01], [-6.03, 3.14, 43.94], [-6.04, 3.14, 42.98], [-4.9, 1.83, 42.35], [-4.9, 1.83, 41.39], [-6.61, 1.5, 40.32], [-6.04, 3.14, 39.26], [-6.04, 3.14, 38.29], [-4.9, 1.83, 37.71], [-4.9, 1.83, 36.75], [-6.61, 1.5, 35.68], [-6.04, 3.14, 34.62], [-5.97, 3.34, 33.68], [-5.15, 1.79, 33.04], [-4.93, 1.83, 32.1], [-6.61, 1.51, 30.92], [-6.03, 3.17, 29.96], [-5.99, 3.26, 29.01], [-3.18, 6.75, 47.01], [-3.19, 6.75, 46.06], [-3.19, -2.44, 45.01], [-2.62, -0.8, 43.94], [-2.62, -0.8, 42.98], [-3.19, 6.75, 42.35], [-3.19, 6.75, 41.39], [-3.19, -2.44, 40.32], [-2.63, -0.8, 39.26], [-2.62, -0.8, 38.29], [-3.19, 6.75, 37.71], [-3.19, 6.75, 36.75], [-3.19, -2.44, 35.68], [-2.63, -0.8, 34.62], [-2.56, -0.6, 33.68], [-3.42, 6.71, 33.03], [-3.22, 6.75, 32.09], [-3.2, -2.44, 30.93], [-2.63, -0.77, 29.98], [-2.59, -0.68, 29.03], [-2.04, 0.84, 47.01], [-2.05, 0.84, 46.06], [-3.76, 0.51, 45.01], [-3.19, 2.15, 43.94], [-3.19, 2.16, 42.98], [-2.06, 0.84, 42.35], [-2.06, 0.84, 41.39], [-3.76, 0.52, 40.32], [-3.2, 2.16, 39.26], [-3.19, 2.16, 38.29], [-2.06, 0.84, 37.71], [-2.06, 0.84, 36.75], [-3.76, 0.52, 35.68], [-3.2, 2.16, 34.62], [-3.4, 2.12, 33.68], [-1.98, 1.07, 33.05], [-2.05, 0.86, 32.11], [-3.77, 0.52, 31.06], [-3.22, 2.15, 30.0], [-3.3, 2.13, 29.04], [-2.61, 3.79, 47.01], [-2.62, 3.79, 46.06], [-4.33, 3.47, 45.01], [-3.76, 5.11, 43.94], [-3.76, 5.11, 42.98], [-2.62, 3.8, 42.35], [-2.63, 3.8, 41.39], [-4.33, 3.47, 40.32], [-3.76, 5.11, 39.26], [-3.76, 5.11, 38.29], [-2.62, 3.8, 37.71], [-2.63, 3.8, 36.75], [-4.33, 3.47, 35.68], [-3.76, 5.11, 34.62], [-3.63, 4.96, 33.68], [-2.47, 3.63, 33.04], [-2.61, 3.79, 32.11], [-4.33, 3.48, 31.05], [-3.74, 5.09, 29.96], [-3.69, 5.02, 29.01], [-7.73, 2.81, 47.01], [-7.74, 2.81, 46.06], [-0.92, -0.47, 45.01], [-0.35, 1.17, 43.94], [-0.35, 1.17, 42.98], [-7.74, 2.81, 42.35], [-7.74, 2.81, 41.39], [-0.92, -0.47, 40.32], [-0.35, 1.17, 39.26], [-0.35, 1.17, 38.29], [-7.74, 2.81, 37.71], [-7.74, 2.81, 36.75], [-0.92, -0.47, 35.68], [-0.35, 1.17, 34.62], [-0.22, 1.01, 33.68], [-7.58, 2.63, 33.02], [-7.73, 2.8, 32.09], [-0.92, -0.47, 31.05], [-0.34, 1.14, 29.98], [-0.29, 1.1, 29.02], [-6.59, -3.1, 47.01], [-6.6, -3.1, 46.06], [-1.49, 2.48, 45.01], [-0.92, 4.12, 43.94], [-0.92, 4.13, 42.98], [-6.6, -3.1, 42.35], [-6.61, -3.1, 41.39], [-1.49, 2.49, 40.32], [-0.92, 4.13, 39.26], [-0.92, 4.13, 38.29], [-6.6, -3.1, 37.71], [-6.61, -3.1, 36.75], [-1.49, 2.49, 35.68], [-0.92, 4.13, 34.62], [-0.85, 4.32, 33.68], [-6.83, -3.14, 33.04], [-6.62, -3.09, 32.1], [-1.49, 2.48, 30.95], [-0.91, 4.14, 29.97], [-0.9, 4.22, 29.02], [-7.16, -0.15, 47.01], [-7.17, -0.15, 46.06], [-2.05, 5.44, 45.01], [-1.48, 7.08, 43.94], [-1.49, 7.08, 42.98], [-7.17, -0.14, 42.35], [-7.17, -0.14, 41.39], [-2.06, 5.44, 40.32], [-1.49, 7.08, 39.26], [-1.49, 7.08, 38.29], [-7.17, -0.14, 37.71], [-7.17, -0.14, 36.75], [-2.06, 5.44, 35.68], [-1.49, 7.08, 34.62], [-1.69, 7.04, 33.68], [-7.09, 0.09, 33.03], [-7.17, -0.11, 32.09], [-2.05, 5.44, 31.04], [-1.52, 7.08, 29.96], [-1.61, 7.06, 29.0]], "largest_force_eV_per_A": 0.032}, "notes_on_the_results": {"warnings": ["The joined cell has next to no gap in r²SCAN, so the offsets depend on how the states there are filled."]}, "run_times": ["structure search with the learned potential PET-MAD and D3 (264 atoms): 909 s on 16 vCPUs (AMD EPYC).", "r²SCAN+rVV10 potentials and edges of a bulk crystal in our DFT code, 2 runs (3 to 5 atoms): 3 to 9 s each on 16 vCPUs (AMD EPYC, Intel Xeon).", "HSE06 band edges of a bulk crystal in our DFT code, 2 runs (3 to 5 atoms): 7 to 12 s each on 16 vCPUs (AMD EPYC, Intel Xeon).", "r²SCAN+rVV10 relaxation of a slab in our DFT code, 3 runs (84 to 264 atoms): 25 to 559 s each on 16 vCPUs (AMD EPYC, Intel Xeon).", "r²SCAN+rVV10 single point of a slab in our DFT code, 3 runs (84 to 264 atoms): 56 to 663 s each on 16 vCPUs (AMD EPYC, Intel Xeon)."]}